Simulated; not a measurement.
{"series": "Reactions at a model of a silazane ring of two Si (silicon nitride, as cyclo[NHSiH2NHSiH2]), at its Si–N: exchange", "what_changes": "the molecule", "about": "These values are gathered from the members' own records, and the series may have further members that aren't given here. A pair of members is compared in the methods that have both. The methods disagree on it if two put it in opposite orders, each by more than any stated margin, and it's otherwise too close to tell if one is within that margin. Signs are counted likewise. A percentage is null where the mean size is within the margin. Agreement between methods doesn't show that they're right.", "quantities": [{"quantity": "the reaction's enthalpy at 298 K, in kJ/mol", "methods_and_checks": ["Single points in def2-TZVPD in PySCF, on ωB97X-D3(BJ) structures (or in a few cases ωB97X-V's) that the learned potential OrbMol-v2 proposed, with harmonic thermal terms. Each is one reaction of free molecules in the gas, which was listed by rule, and the pair may react faster in another way. Against measurements on small molecules, ωB97M-V missed three of our five marks. Its reaction enthalpies are off by 7 kJ/mol on average (8%) in 27 cases with no transition metal, which passed, and by 20 (24%) in 14 with one, which missed. Its 16 rates of abstraction are off threefold on average, which passed. Its 12 other rates are off twentyfold, and their changes between like cases by 106%, which missed. The worst are its only two of transition metals: Ti(NMe2)4 with NH3 is ten million times too slow, for no known reason, and Fe(CO)4 with H2, which changes spin, 20,000 times too fast. Its 20 activation energies are off by 7 kJ/mol (42%), which missed. In that order CCSD(T), which lacks that Ti case, is off by 6%, 16%, elevenfold, eightfold and 21%. Four more cases have no calculated rate. Nearly all the rates are of silanes and germanes, and none is of Mo, W, Ru, Rh or Ir, nor of an exchange between centres, a silylation, an addition to an oxo or a transfer of O. The second reactant is a small molecule that stands for one site of a surface, and its other groups only cap the bonds that would go on into the solid. It's free in the gas, so it lacks the solid's stiffness, crowding and neighbouring sites, and a cap that bends round and binds can set a value or a trend. Each molecule is taken as a monomer, though some dimerise, as many of Al's do. No site's model was checked against a measurement on a surface. So a small difference between two sites may be chance."], "members": [{"member": "Al(CH3)3 + cyclo[NHSiH2NHSiH2] → Al(NHSiH2NHSiH2CH3)(CH3)2", "note": "In the product the new group has bent back and binds the metal again (Al–N 2.09 Å, order 0.48), which lowers its enthalpy and entropy. A surface may not allow that, unless it's by a neighbouring group of the site itself. Its own record has other doubts.", "ωB97M-V": -164.2, "PW6B95-D3(BJ)": -161.6, "PBE0-D3(BJ)": -168.5, "r²SCAN-D4": -169.4}, {"member": "Al(CH3CH(CH3)O)(CH3)2 + cyclo[NHSiH2NHSiH2] → Al(NHSiH2NHSiH2CH3)(CH3CH(CH3)O)(CH3)", "note": "In the product the new group has bent back and binds the metal again (Al–N 2.08 Å, order 0.51), which lowers its enthalpy and entropy. A surface may not allow that, unless it's by a neighbouring group of the site itself. Its own record has other doubts.", "ωB97M-V": -164.2, "PW6B95-D3(BJ)": -164.2, "PBE0-D3(BJ)": -169.2, "r²SCAN-D4": -168.9}, {"member": "Al(CH3CH(CH3)O)(CH3)2 + cyclo[NHSiH2NHSiH2] → Al(NHSiH2NHSiH2OCH(CH3)2)(CH3)2", "note": "In the product the new group has bent back and binds the metal again (Al–O 1.95 Å, order 0.44), which lowers its enthalpy and entropy. A surface may not allow that, unless it's by a neighbouring group of the site itself. Its own record has other doubts.", "ωB97M-V": -172.7, "PW6B95-D3(BJ)": -167.4, "PBE0-D3(BJ)": -170.5, "r²SCAN-D4": -173.2}, {"member": "C6H5NH2 + cyclo[NHSiH2NHSiH2] → C6H5NHSiH2NHSiH2NH2", "note": "Its own record has doubts.", "ωB97M-V": -102.4, "PW6B95-D3(BJ)": -94.7, "PBE0-D3(BJ)": -101.9, "r²SCAN-D4": -102.9}, {"member": "CH3C(O)OH + cyclo[NHSiH2NHSiH2] → CH3C(O)OSiH2NHSiH2NH2", "note": "Its own record has doubts.", "ωB97M-V": -141.1, "PW6B95-D3(BJ)": -132.4, "PBE0-D3(BJ)": -134.9, "r²SCAN-D4": -141.8}, {"member": "CH3CH2OH + cyclo[NHSiH2NHSiH2] → CH3CH2OSiH2NHSiH2NH2", "note": "Its own record has doubts.", "ωB97M-V": -139.5, "PW6B95-D3(BJ)": -131.4, "PBE0-D3(BJ)": -135.9, "r²SCAN-D4": -142.1}, {"member": "CH3CH2SH + cyclo[NHSiH2NHSiH2] → CH3CH2SSiH2NHSiH2NH2", "note": "Its own record has doubts.", "ωB97M-V": -90.8, "PW6B95-D3(BJ)": -87.2, "PBE0-D3(BJ)": -98.5, "r²SCAN-D4": -96.0}, {"member": "H2O + cyclo[NHSiH2NHSiH2] → NH2SiH2NHSiH2OH", "note": "Its own record has doubts.", "ωB97M-V": -133.6, "PW6B95-D3(BJ)": -125.3, "PBE0-D3(BJ)": -131.8, "r²SCAN-D4": -139.0}, {"member": "HCl + cyclo[NHSiH2NHSiH2] → NH2SiH2NHSiH2Cl", "note": "Its own record has doubts.", "ωB97M-V": -133.0, "PW6B95-D3(BJ)": -127.2, "PBE0-D3(BJ)": -135.6, "r²SCAN-D4": -137.2}, {"member": "HF + cyclo[NHSiH2NHSiH2] → NH2SiH2NHSiH2F", "note": "Its own record has doubts.", "ωB97M-V": -179.3, "PW6B95-D3(BJ)": -171.9, "PBE0-D3(BJ)": -173.7, "r²SCAN-D4": -184.8}, {"member": "HN(CH3)2 + cyclo[NHSiH2NHSiH2] → CH3N(CH3)SiH2NHSiH2NH2", "note": "Its own record has doubts.", "ωB97M-V": -95.5, "PW6B95-D3(BJ)": -86.6, "PBE0-D3(BJ)": -94.8, "r²SCAN-D4": -96.4}, {"member": "Hf(CH3)2Cp2 + cyclo[NHSiH2NHSiH2] → Hf(NHSiH2NHSiH2(cyclo[CHCHCHCHCH]))(CH3)2Cp (Cp is cyclopentadienyl, C5H5)", "note": "In the product the new group has bent back and binds the metal again (Hf–N 2.54 Å, order 0.27), which lowers its enthalpy and entropy. A surface may not allow that, unless it's by a neighbouring group of the site itself. Its own record has other doubts.", "ωB97M-V": 7.4, "PW6B95-D3(BJ)": 20.6, "PBE0-D3(BJ)": 3.3, "r²SCAN-D4": 3.7}, {"member": "Hf(CH3)2Cp2 + cyclo[NHSiH2NHSiH2] → Hf(NHSiH2NHSiH2CH3)(CH3)Cp2 (Cp is cyclopentadienyl, C5H5)", "note": "Its own record has doubts.", "ωB97M-V": -154.6, "PW6B95-D3(BJ)": -153.8, "PBE0-D3(BJ)": -156.8, "r²SCAN-D4": -155.2}, {"member": "Hf(CH3O)(MeCp)2(CH3) + cyclo[NHSiH2NHSiH2] → Hf(NHSiH2NHSiH2(cyclo[C(CH3)CHCHCHCH]))(CH3O)(MeCp)(CH3) (MeCp is methylcyclopentadienyl, C6H7)", "note": "In the product the new group has bent back and binds the metal again (Hf–N 2.47 Å, order 0.28), which lowers its enthalpy and entropy. A surface may not allow that, unless it's by a neighbouring group of the site itself. Its own record has other doubts.", "ωB97M-V": 1.6, "PW6B95-D3(BJ)": 18.0, "PBE0-D3(BJ)": -1.1, "r²SCAN-D4": 0.3}, {"member": "Hf(CH3O)(MeCp)2(CH3) + cyclo[NHSiH2NHSiH2] → Hf(NHSiH2NHSiH2CH3)(CH3O)(MeCp)2 (MeCp is methylcyclopentadienyl, C6H7)", "note": "Its own record has doubts.", "ωB97M-V": -141.4, "PW6B95-D3(BJ)": -138.0, "PBE0-D3(BJ)": -142.9, "r²SCAN-D4": -142.5}, {"member": "Hf(CH3O)(MeCp)2(CH3) + cyclo[NHSiH2NHSiH2] → Hf(NHSiH2NHSiH2OCH3)(MeCp)2(CH3) (MeCp is methylcyclopentadienyl, C6H7)", "note": "Its own record has doubts.", "ωB97M-V": -102.7, "PW6B95-D3(BJ)": -98.4, "PBE0-D3(BJ)": -99.1, "r²SCAN-D4": -96.8}, {"member": "Hf(CH3O)3Cp + cyclo[NHSiH2NHSiH2] → Hf(NHSiH2NHSiH2(cyclo[CHCHCHCHCH]))(CH3O)3 (Cp is cyclopentadienyl, C5H5)", "note": "In the product the new group has bent back and binds the metal again (Hf–N 2.45 Å, order 0.28), which lowers its enthalpy and entropy. A surface may not allow that, unless it's by a neighbouring group of the site itself. Its own record has other doubts.", "ωB97M-V": -24.8, "PW6B95-D3(BJ)": -13.1, "PBE0-D3(BJ)": -27.5, "r²SCAN-D4": -25.0}, {"member": "Hf(CH3O)3Cp + cyclo[NHSiH2NHSiH2] → Hf(NHSiH2NHSiH2OCH3)(CH3O)2Cp (Cp is cyclopentadienyl, C5H5)", "note": "In the product the new group has bent back and binds the metal again (Hf–N 2.45 Å, order 0.29), which lowers its enthalpy and entropy. A surface may not allow that, unless it's by a neighbouring group of the site itself. Its own record has other doubts.", "ωB97M-V": -107.0, "PW6B95-D3(BJ)": -100.1, "PBE0-D3(BJ)": -99.2, "r²SCAN-D4": -100.0}, {"member": "Hf(MeCp)2(CH3)2 + cyclo[NHSiH2NHSiH2] → Hf(NHSiH2NHSiH2(cyclo[C(CH3)CHCHCHCH]))(MeCp)(CH3)2 (MeCp is methylcyclopentadienyl, C6H7)", "note": "In the product the new group has bent back and binds the metal again (Hf–N 2.49 Å, order 0.29), which lowers its enthalpy and entropy. A surface may not allow that, unless it's by a neighbouring group of the site itself. Its own record has other doubts.", "ωB97M-V": 15.5, "PW6B95-D3(BJ)": 26.8, "PBE0-D3(BJ)": 9.3, "r²SCAN-D4": 10.7}, {"member": "Hf(MeCp)2(CH3)2 + cyclo[NHSiH2NHSiH2] → Hf(NHSiH2NHSiH2CH3)(MeCp)2(CH3) (MeCp is methylcyclopentadienyl, C6H7)", "note": "Its own record has doubts.", "ωB97M-V": -155.3, "PW6B95-D3(BJ)": -155.5, "PBE0-D3(BJ)": -157.6, "r²SCAN-D4": -155.2}, {"member": "Hf(N(CH3)2)3Cp + cyclo[NHSiH2NHSiH2] → Hf(NHSiH2NHSiH2(cyclo[CHCHCHCHCH]))(N(CH3)2)3 (Cp is cyclopentadienyl, C5H5)", "note": "In the product the new group has bent back and binds the metal again (Hf–N 2.50 Å, order 0.26), which lowers its enthalpy and entropy. A surface may not allow that, unless it's by a neighbouring group of the site itself. Its own record has other doubts.", "ωB97M-V": -17.5, "PW6B95-D3(BJ)": -5.7, "PBE0-D3(BJ)": -24.8, "r²SCAN-D4": -20.4}, {"member": "Hf(N(CH3)2)3Cp + cyclo[NHSiH2NHSiH2] → Hf(NHSiH2NHSiH2N(CH3)2)(N(CH3)2)2Cp (Cp is cyclopentadienyl, C5H5)", "note": "Its own record has doubts.", "ωB97M-V": -128.9, "PW6B95-D3(BJ)": -123.2, "PBE0-D3(BJ)": -124.7, "r²SCAN-D4": -123.3}, {"member": "Hf(N(CH3)2)4 + cyclo[NHSiH2NHSiH2] → Hf(NHSiH2NHSiH2N(CH3)2)(N(CH3)2)3", "note": "In the product the new group has bent back and binds the metal again (Hf–N 2.54 Å, order 0.23), which lowers its enthalpy and entropy. A surface may not allow that, unless it's by a neighbouring group of the site itself. Its own record has other doubts.", "ωB97M-V": -141.1, "PW6B95-D3(BJ)": -130.4, "PBE0-D3(BJ)": -130.8, "r²SCAN-D4": -132.1}, {"member": "HfCl4 + cyclo[NHSiH2NHSiH2] → Hf(NHSiH2NHSiH2Cl)Cl3", "note": "In the product the new group has bent back and binds the metal again (Hf–N 2.43 Å, order 0.33), which lowers its enthalpy and entropy. A surface may not allow that, unless it's by a neighbouring group of the site itself. Its own record has other doubts.", "ωB97M-V": -106.7, "PW6B95-D3(BJ)": -98.6, "PBE0-D3(BJ)": -104.9, "r²SCAN-D4": -98.5}, {"member": "HfCp2Cl2 + cyclo[NHSiH2NHSiH2] → Hf(NHSiH2NHSiH2(cyclo[CHCHCHCHCH]))CpCl2 (Cp is cyclopentadienyl, C5H5)", "note": "In the product the new group has bent back and binds the metal again (Hf–N 2.46 Å, order 0.34), which lowers its enthalpy and entropy. A surface may not allow that, unless it's by a neighbouring group of the site itself. Its own record has other doubts.", "ωB97M-V": -21.9, "PW6B95-D3(BJ)": -10.2, "PBE0-D3(BJ)": -28.8, "r²SCAN-D4": -28.2}, {"member": "HfCp2Cl2 + cyclo[NHSiH2NHSiH2] → Hf(NHSiH2NHSiH2Cl)Cp2Cl (Cp is cyclopentadienyl, C5H5)", "note": "Its own record has doubts.", "ωB97M-V": -64.2, "PW6B95-D3(BJ)": -60.7, "PBE0-D3(BJ)": -63.1, "r²SCAN-D4": -62.2}, {"member": "HfCpCl3 + cyclo[NHSiH2NHSiH2] → Hf(NHSiH2NHSiH2(cyclo[CHCHCHCHCH]))Cl3 (Cp is cyclopentadienyl, C5H5)", "note": "In the product the new group has bent back and binds the metal again (Hf–N 2.40 Å, order 0.35), which lowers its enthalpy and entropy. A surface may not allow that, unless it's by a neighbouring group of the site itself. Its own record has other doubts.", "ωB97M-V": -22.3, "PW6B95-D3(BJ)": -11.5, "PBE0-D3(BJ)": -26.7, "r²SCAN-D4": -25.4}, {"member": "HfCpCl3 + cyclo[NHSiH2NHSiH2] → Hf(NHSiH2NHSiH2Cl)CpCl2 (Cp is cyclopentadienyl, C5H5)", "note": "In the product the new group has bent back and binds the metal again (Hf–N 2.46 Å, order 0.32), which lowers its enthalpy and entropy. A surface may not allow that, unless it's by a neighbouring group of the site itself. Its own record has other doubts.", "ωB97M-V": -83.1, "PW6B95-D3(BJ)": -79.3, "PBE0-D3(BJ)": -82.6, "r²SCAN-D4": -77.1}, {"member": "HfI4 + cyclo[NHSiH2NHSiH2] → Hf(NHSiH2NHSiH2I)I3", "note": "In the product the new group has bent back and binds the metal again (Hf–N 2.42 Å, order 0.34), which lowers its enthalpy and entropy. A surface may not allow that, unless it's by a neighbouring group of the site itself. Its own record has other doubts.", "ωB97M-V": -107.5, "PW6B95-D3(BJ)": -96.8, "PBE0-D3(BJ)": -106.5, "r²SCAN-D4": -95.0}, {"member": "Mo(N(CH3)2)4 + cyclo[NHSiH2NHSiH2] → Mo(NHSiH2NHSiH2N(CH3)2)(N(CH3)2)3", "note": "Its own record has doubts.", "ωB97M-V": -100.1, "PW6B95-D3(BJ)": -93.1, "PBE0-D3(BJ)": -100.0, "r²SCAN-D4": -97.7}, {"member": "MoCl5 + cyclo[NHSiH2NHSiH2] → Mo(NHSiH2NHSiH2Cl)Cl4", "note": "Its own record has doubts.", "ωB97M-V": -166.0, "PW6B95-D3(BJ)": -155.0, "PBE0-D3(BJ)": -165.0, "r²SCAN-D4": -158.9}, {"member": "MoF6 + cyclo[NHSiH2NHSiH2] → Mo(NHSiH2NHSiH2F)F5", "note": "Its own record has doubts.", "ωB97M-V": -156.2, "PW6B95-D3(BJ)": -159.6, "PBE0-D3(BJ)": -156.7, "r²SCAN-D4": -151.0}, {"member": "MoH2Cp2 + cyclo[NHSiH2NHSiH2] → MoH(NHSiH2NHSiH3)Cp2 (Cp is cyclopentadienyl, C5H5)", "note": "Its own record has doubts.", "ωB97M-V": 0.6, "PW6B95-D3(BJ)": 0.2, "PBE0-D3(BJ)": -1.5, "r²SCAN-D4": -3.9}, {"member": "MoO2(acac)2 + cyclo[NHSiH2NHSiH2] → MoO2(NHSiH2NHSiH2OC(CH3)(CHC(O)(CH3)))(acac) (acac is acetylacetonate, C5H7O2)", "note": "Its own record has doubts.", "ωB97M-V": -80.7, "PW6B95-D3(BJ)": -76.5, "PBE0-D3(BJ)": -73.5, "r²SCAN-D4": -65.9}, {"member": "MoO2Br2 + cyclo[NHSiH2NHSiH2] → MoO2(NHSiH2NHSiH2Br)Br", "note": "In the product the new group has bent back and binds the metal again (Mo–N 2.59 Å, order 0.23), which lowers its enthalpy and entropy. A surface may not allow that, unless it's by a neighbouring group of the site itself. Its own record has other doubts.", "ωB97M-V": -102.0, "PW6B95-D3(BJ)": -95.2, "PBE0-D3(BJ)": -103.0, "r²SCAN-D4": -96.8}, {"member": "MoOF4 + cyclo[NHSiH2NHSiH2] → MoO(NHSiH2NHSiH2F)F3", "note": "In the product the new group has bent back and binds the metal again (Mo–N 2.54 Å, order 0.29), which lowers its enthalpy and entropy. A surface may not allow that, unless it's by a neighbouring group of the site itself. Its own record has other doubts.", "ωB97M-V": -165.6, "PW6B95-D3(BJ)": -167.8, "PBE0-D3(BJ)": -163.5, "r²SCAN-D4": -160.2}, {"member": "NH3 + cyclo[NHSiH2NHSiH2] → NH2SiH2NHSiH2NH2", "note": "Its own record has doubts.", "ωB97M-V": -88.6, "PW6B95-D3(BJ)": -79.5, "PBE0-D3(BJ)": -87.8, "r²SCAN-D4": -90.6}, {"member": "Ru(C2H5)Cp(CO)2 + cyclo[NHSiH2NHSiH2] → Ru(NHSiH2NHSiH2CH2CH3)Cp(CO)2 (Cp is cyclopentadienyl, C5H5)", "note": "Its own record has doubts.", "ωB97M-V": -27.6, "PW6B95-D3(BJ)": -19.7, "PBE0-D3(BJ)": -26.7, "r²SCAN-D4": -24.5}, {"member": "Si(CH3)2(N(CH3)2)2 + cyclo[NHSiH2NHSiH2] → Si(CH3)2(N(CH3)2)(NHSiH2NHSiH2N(CH3)2)", "note": "Its own record has doubts.", "ωB97M-V": -115.7, "PW6B95-D3(BJ)": -110.7, "PBE0-D3(BJ)": -115.0, "r²SCAN-D4": -115.3}, {"member": "Si(CH3)3(N(CH3)2) + cyclo[NHSiH2NHSiH2] → Si(CH3)3(NHSiH2NHSiH2N(CH3)2)", "note": "Its own record has doubts.", "ωB97M-V": -115.9, "PW6B95-D3(BJ)": -110.6, "PBE0-D3(BJ)": -117.0, "r²SCAN-D4": -116.7}, {"member": "Si(CH3)3(NHSi(CH3)3) + cyclo[NHSiH2NHSiH2] → Si(CH3)3(NHSiH2NHSiH2NHSi(CH3)3)", "note": "Its own record has doubts.", "ωB97M-V": -110.2, "PW6B95-D3(BJ)": -103.9, "PBE0-D3(BJ)": -111.9, "r²SCAN-D4": -111.3}, {"member": "Si(CH3)3(OCH3) + cyclo[NHSiH2NHSiH2] → Si(CH3)3(NHSiH2NHSiH2OCH3)", "note": "Its own record has doubts.", "ωB97M-V": -106.1, "PW6B95-D3(BJ)": -99.1, "PBE0-D3(BJ)": -107.2, "r²SCAN-D4": -106.5}, {"member": "Si(OCH3)3(CH2CH2CH3) + cyclo[NHSiH2NHSiH2] → Si(OCH3)2(CH2CH2CH3)(NHSiH2NHSiH2OCH3)", "note": "Its own record has doubts.", "ωB97M-V": -116.2, "PW6B95-D3(BJ)": -108.5, "PBE0-D3(BJ)": -115.4, "r²SCAN-D4": -115.9}, {"member": "SiCl(CH3)3 + cyclo[NHSiH2NHSiH2] → Si(CH3)3(NHSiH2NHSiH2Cl)", "note": "Its own record has doubts.", "ωB97M-V": -95.0, "PW6B95-D3(BJ)": -88.1, "PBE0-D3(BJ)": -96.4, "r²SCAN-D4": -95.7}, {"member": "SiCl3(CH2CH2CH3) + cyclo[NHSiH2NHSiH2] → SiCl2(CH2CH2CH3)(NHSiH2NHSiH2Cl)", "note": "Its own record has doubts.", "ωB97M-V": -122.7, "PW6B95-D3(BJ)": -114.9, "PBE0-D3(BJ)": -124.5, "r²SCAN-D4": -122.3}, {"member": "Ti(N(CH3)2)4 + cyclo[NHSiH2NHSiH2] → Ti(NHSiH2NHSiH2N(CH3)2)(N(CH3)2)3", "note": "Its own record has doubts.", "ωB97M-V": -119.6, "PW6B95-D3(BJ)": -112.8, "PBE0-D3(BJ)": -117.8, "r²SCAN-D4": -116.6}, {"member": "WCl5 + cyclo[NHSiH2NHSiH2] → W(NHSiH2NHSiH2Cl)Cl4", "note": "Its own record has doubts.", "ωB97M-V": -162.3, "PW6B95-D3(BJ)": -152.5, "PBE0-D3(BJ)": -162.1, "r²SCAN-D4": -156.9}, {"member": "WF6 + cyclo[NHSiH2NHSiH2] → W(NHSiH2NHSiH2F)F5", "note": "Its own record has doubts.", "ωB97M-V": -135.1, "PW6B95-D3(BJ)": -136.2, "PBE0-D3(BJ)": -135.6, "r²SCAN-D4": -132.6}, {"member": "Zr(N(CH3)2)4 + cyclo[NHSiH2NHSiH2] → Zr(NHSiH2NHSiH2N(CH3)2)(N(CH3)2)3", "note": "In the product the new group has bent back and binds the metal again (Zr–N 2.58 Å, order 0.19), which lowers its enthalpy and entropy. A surface may not allow that, unless it's by a neighbouring group of the site itself. Its own record has other doubts.", "ωB97M-V": -139.2, "PW6B95-D3(BJ)": -129.3, "PBE0-D3(BJ)": -130.3, "r²SCAN-D4": -128.6}], "agreement": {"margin": 4.0, "all methods": {"on_each_member's_sign": {"agree": 46, "disagree": 0, "too_close_to_tell": 3}, "on_each_pair's_order": {"agree": 1044, "disagree": 17, "too_close_to_tell": 115}}, "PW6B95-D3(BJ) against ωB97M-V": {"on_each_member's_sign": {"agree": 47, "disagree": 0, "too_close_to_tell": 2}, "on_each_pair's_order": {"agree": 1085, "disagree": 5, "too_close_to_tell": 86}, "mean_difference": 6.58, "mean_absolute_difference_as_percent_of_the_mean_size": 6.5, "mean_absolute_difference_in_changes_between_members_as_percent_of_their_mean_size": 8.1}, "PBE0-D3(BJ) against ωB97M-V": {"on_each_member's_sign": {"agree": 46, "disagree": 0, "too_close_to_tell": 3}, "on_each_pair's_order": {"agree": 1078, "disagree": 4, "too_close_to_tell": 94}, "mean_difference": 0.0878, "mean_absolute_difference_as_percent_of_the_mean_size": 2.8, "mean_absolute_difference_in_changes_between_members_as_percent_of_their_mean_size": 7.6}, "r²SCAN-D4 against ωB97M-V": {"on_each_member's_sign": {"agree": 46, "disagree": 0, "too_close_to_tell": 3}, "on_each_pair's_order": {"agree": 1067, "disagree": 6, "too_close_to_tell": 103}, "mean_difference": 1.09, "mean_absolute_difference_as_percent_of_the_mean_size": 3.7, "mean_absolute_difference_in_changes_between_members_as_percent_of_their_mean_size": 9.7}}}, {"quantity": "the enthalpy of the fastest path's highest saddle over the free reactants at 298 K, in kJ/mol", "methods_and_checks": ["Single points in def2-TZVPD in PySCF, on ωB97X-D3(BJ) structures (or in a few cases ωB97X-V's) that the learned potential OrbMol-v2 proposed, with harmonic thermal terms. Each is one reaction of free molecules in the gas, which was listed by rule, and the pair may react faster in another way. Against measurements on small molecules, ωB97M-V missed three of our five marks. Its reaction enthalpies are off by 7 kJ/mol on average (8%) in 27 cases with no transition metal, which passed, and by 20 (24%) in 14 with one, which missed. Its 16 rates of abstraction are off threefold on average, which passed. Its 12 other rates are off twentyfold, and their changes between like cases by 106%, which missed. The worst are its only two of transition metals: Ti(NMe2)4 with NH3 is ten million times too slow, for no known reason, and Fe(CO)4 with H2, which changes spin, 20,000 times too fast. Its 20 activation energies are off by 7 kJ/mol (42%), which missed. In that order CCSD(T), which lacks that Ti case, is off by 6%, 16%, elevenfold, eightfold and 21%. Four more cases have no calculated rate. Nearly all the rates are of silanes and germanes, and none is of Mo, W, Ru, Rh or Ir, nor of an exchange between centres, a silylation, an addition to an oxo or a transfer of O. The second reactant is a small molecule that stands for one site of a surface, and its other groups only cap the bonds that would go on into the solid. It's free in the gas, so it lacks the solid's stiffness, crowding and neighbouring sites, and a cap that bends round and binds can set a value or a trend. Each molecule is taken as a monomer, though some dimerise, as many of Al's do. No site's model was checked against a measurement on a surface. So a small difference between two sites may be chance."], "members": [{"member": "Al(CH3)3 + cyclo[NHSiH2NHSiH2] → Al(NHSiH2NHSiH2CH3)(CH3)2", "note": "Its own record has doubts.", "ωB97M-V": -30.9, "PW6B95-D3(BJ)": -36.3, "PBE0-D3(BJ)": -41.5, "r²SCAN-D4": -40.4}, {"member": "Al(CH3CH(CH3)O)(CH3)2 + cyclo[NHSiH2NHSiH2] → Al(NHSiH2NHSiH2CH3)(CH3CH(CH3)O)(CH3)", "note": "Its own record has doubts.", "ωB97M-V": -26.3, "PW6B95-D3(BJ)": -33.9, "PBE0-D3(BJ)": -36.7, "r²SCAN-D4": -35.7}, {"member": "Al(CH3CH(CH3)O)(CH3)2 + cyclo[NHSiH2NHSiH2] → Al(NHSiH2NHSiH2OCH(CH3)2)(CH3)2", "note": "Its path has no saddle, so no barrier was found beyond the reaction's own enthalpy. Its own record has doubts."}, {"member": "C6H5NH2 + cyclo[NHSiH2NHSiH2] → C6H5NHSiH2NHSiH2NH2", "note": "Its own record has doubts.", "ωB97M-V": 64.4, "PW6B95-D3(BJ)": 66.9, "PBE0-D3(BJ)": 53.1, "r²SCAN-D4": 54.2}, {"member": "CH3C(O)OH + cyclo[NHSiH2NHSiH2] → CH3C(O)OSiH2NHSiH2NH2", "note": "Its own record has doubts.", "ωB97M-V": -25.5, "PW6B95-D3(BJ)": -22.9, "PBE0-D3(BJ)": -35.8, "r²SCAN-D4": -40.3}, {"member": "CH3CH2OH + cyclo[NHSiH2NHSiH2] → CH3CH2OSiH2NHSiH2NH2", "note": "Its own record has doubts.", "ωB97M-V": 30.5, "PW6B95-D3(BJ)": 32.3, "PBE0-D3(BJ)": 23.5, "r²SCAN-D4": 19.9}, {"member": "CH3CH2SH + cyclo[NHSiH2NHSiH2] → CH3CH2SSiH2NHSiH2NH2", "note": "Its own record has doubts.", "ωB97M-V": 93.1, "PW6B95-D3(BJ)": 84.7, "PBE0-D3(BJ)": 68.2, "r²SCAN-D4": 67.0}, {"member": "H2O + cyclo[NHSiH2NHSiH2] → NH2SiH2NHSiH2OH", "note": "Its own record has doubts.", "ωB97M-V": 51.1, "PW6B95-D3(BJ)": 52.3, "PBE0-D3(BJ)": 44.0, "r²SCAN-D4": 39.7}, {"member": "HCl + cyclo[NHSiH2NHSiH2] → NH2SiH2NHSiH2Cl", "note": "Its own record has doubts.", "ωB97M-V": 17.3, "PW6B95-D3(BJ)": 17.5, "PBE0-D3(BJ)": 11.4, "r²SCAN-D4": 14.3}, {"member": "HF + cyclo[NHSiH2NHSiH2] → NH2SiH2NHSiH2F", "note": "Its own record has doubts.", "ωB97M-V": 31.2, "PW6B95-D3(BJ)": 33.9, "PBE0-D3(BJ)": 24.9, "r²SCAN-D4": 17.5}, {"member": "HN(CH3)2 + cyclo[NHSiH2NHSiH2] → CH3N(CH3)SiH2NHSiH2NH2", "note": "Its own record has doubts.", "ωB97M-V": 33.2, "PW6B95-D3(BJ)": 39.0, "PBE0-D3(BJ)": 23.7, "r²SCAN-D4": 21.2}, {"member": "Hf(CH3)2Cp2 + cyclo[NHSiH2NHSiH2] → Hf(NHSiH2NHSiH2(cyclo[CHCHCHCHCH]))(CH3)2Cp (Cp is cyclopentadienyl, C5H5)", "note": "The highest saddle is also held by another of the model's groups (Hf–H 2.16 Å, order 0.23). Unless that is a neighbouring group of the site itself, a surface may not offer it, so the saddle may lie too low. Its own record has other doubts.", "ωB97M-V": 88.2, "PW6B95-D3(BJ)": 75.7, "PBE0-D3(BJ)": 73.2, "r²SCAN-D4": 78.3}, {"member": "Hf(CH3)2Cp2 + cyclo[NHSiH2NHSiH2] → Hf(NHSiH2NHSiH2CH3)(CH3)Cp2 (Cp is cyclopentadienyl, C5H5)", "note": "Its own record has doubts.", "ωB97M-V": 47.2, "PW6B95-D3(BJ)": 33.5, "PBE0-D3(BJ)": 44.0, "r²SCAN-D4": 52.8}, {"member": "Hf(CH3O)(MeCp)2(CH3) + cyclo[NHSiH2NHSiH2] → Hf(NHSiH2NHSiH2(cyclo[C(CH3)CHCHCHCH]))(CH3O)(MeCp)(CH3) (MeCp is methylcyclopentadienyl, C6H7)", "note": "The highest saddle is also held by another of the model's groups (Hf–H 2.20 Å, order 0.21). Unless that is a neighbouring group of the site itself, a surface may not offer it, so the saddle may lie too low. Its own record has other doubts.", "ωB97M-V": 88.9, "PW6B95-D3(BJ)": 77.7, "PBE0-D3(BJ)": 71.1, "r²SCAN-D4": 75.3}, {"member": "Hf(CH3O)(MeCp)2(CH3) + cyclo[NHSiH2NHSiH2] → Hf(NHSiH2NHSiH2CH3)(CH3O)(MeCp)2 (MeCp is methylcyclopentadienyl, C6H7)", "note": "Its own record has doubts.", "ωB97M-V": 60.2, "PW6B95-D3(BJ)": 48.1, "PBE0-D3(BJ)": 58.1, "r²SCAN-D4": 63.5}, {"member": "Hf(CH3O)(MeCp)2(CH3) + cyclo[NHSiH2NHSiH2] → Hf(NHSiH2NHSiH2OCH3)(MeCp)2(CH3) (MeCp is methylcyclopentadienyl, C6H7)", "note": "Its own record has doubts.", "ωB97M-V": -13.7, "PW6B95-D3(BJ)": -15.6, "PBE0-D3(BJ)": -9.9, "r²SCAN-D4": -4.9}, {"member": "Hf(CH3O)3Cp + cyclo[NHSiH2NHSiH2] → Hf(NHSiH2NHSiH2(cyclo[CHCHCHCHCH]))(CH3O)3 (Cp is cyclopentadienyl, C5H5)", "note": "The highest saddle is also held by another of the model's groups (Hf–H 2.25 Å, order 0.19). Unless that is a neighbouring group of the site itself, a surface may not offer it, so the saddle may lie too low. Its own record has other doubts.", "ωB97M-V": 62.7, "PW6B95-D3(BJ)": 53.4, "PBE0-D3(BJ)": 47.9, "r²SCAN-D4": 50.5}, {"member": "Hf(MeCp)2(CH3)2 + cyclo[NHSiH2NHSiH2] → Hf(NHSiH2NHSiH2(cyclo[C(CH3)CHCHCHCH]))(MeCp)(CH3)2 (MeCp is methylcyclopentadienyl, C6H7)", "note": "Its own record has doubts.", "ωB97M-V": 125.4, "PW6B95-D3(BJ)": 124.9, "PBE0-D3(BJ)": 116.8, "r²SCAN-D4": 117.1}, {"member": "Hf(MeCp)2(CH3)2 + cyclo[NHSiH2NHSiH2] → Hf(NHSiH2NHSiH2CH3)(MeCp)2(CH3) (MeCp is methylcyclopentadienyl, C6H7)", "note": "Its own record has doubts.", "ωB97M-V": 45.9, "PW6B95-D3(BJ)": 29.5, "PBE0-D3(BJ)": 42.1, "r²SCAN-D4": 52.4}, {"member": "Hf(N(CH3)2)3Cp + cyclo[NHSiH2NHSiH2] → Hf(NHSiH2NHSiH2(cyclo[CHCHCHCHCH]))(N(CH3)2)3 (Cp is cyclopentadienyl, C5H5)", "note": "The highest saddle is also held by another of the model's groups (Hf–H 2.32 Å, order 0.20). Unless that is a neighbouring group of the site itself, a surface may not offer it, so the saddle may lie too low. Its own record has other doubts.", "ωB97M-V": 66.2, "PW6B95-D3(BJ)": 54.0, "PBE0-D3(BJ)": 47.9, "r²SCAN-D4": 53.4}, {"member": "Hf(N(CH3)2)3Cp + cyclo[NHSiH2NHSiH2] → Hf(NHSiH2NHSiH2N(CH3)2)(N(CH3)2)2Cp (Cp is cyclopentadienyl, C5H5)", "note": "Its path has no saddle, so no barrier was found beyond the reaction's own enthalpy. Its own record has doubts."}, {"member": "Hf(N(CH3)2)4 + cyclo[NHSiH2NHSiH2] → Hf(NHSiH2NHSiH2N(CH3)2)(N(CH3)2)3", "note": "Its own record has doubts.", "ωB97M-V": -78.6, "PW6B95-D3(BJ)": -79.9, "PBE0-D3(BJ)": -76.4, "r²SCAN-D4": -71.8}, {"member": "HfCl4 + cyclo[NHSiH2NHSiH2] → Hf(NHSiH2NHSiH2Cl)Cl3", "note": "Its own record has doubts.", "ωB97M-V": -23.0, "PW6B95-D3(BJ)": -23.3, "PBE0-D3(BJ)": -27.8, "r²SCAN-D4": -20.6}, {"member": "HfCp2Cl2 + cyclo[NHSiH2NHSiH2] → Hf(NHSiH2NHSiH2(cyclo[CHCHCHCHCH]))CpCl2 (Cp is cyclopentadienyl, C5H5)", "note": "The highest saddle is also held by another of the model's groups (Hf–H 2.16 Å, order 0.24). Unless that is a neighbouring group of the site itself, a surface may not offer it, so the saddle may lie too low. Its own record has other doubts.", "ωB97M-V": 76.9, "PW6B95-D3(BJ)": 64.0, "PBE0-D3(BJ)": 61.4, "r²SCAN-D4": 66.2}, {"member": "HfCp2Cl2 + cyclo[NHSiH2NHSiH2] → Hf(NHSiH2NHSiH2Cl)Cp2Cl (Cp is cyclopentadienyl, C5H5)", "note": "Its own record has doubts.", "ωB97M-V": 10.2, "PW6B95-D3(BJ)": 3.0, "PBE0-D3(BJ)": 8.7, "r²SCAN-D4": 16.9}, {"member": "HfCpCl3 + cyclo[NHSiH2NHSiH2] → Hf(NHSiH2NHSiH2(cyclo[CHCHCHCHCH]))Cl3 (Cp is cyclopentadienyl, C5H5)", "note": "The highest saddle is also held by another of the model's groups (Hf–H 2.17 Å, order 0.24). Unless that is a neighbouring group of the site itself, a surface may not offer it, so the saddle may lie too low. Its own record has other doubts.", "ωB97M-V": 81.2, "PW6B95-D3(BJ)": 70.8, "PBE0-D3(BJ)": 65.1, "r²SCAN-D4": 68.6}, {"member": "HfCpCl3 + cyclo[NHSiH2NHSiH2] → Hf(NHSiH2NHSiH2Cl)CpCl2 (Cp is cyclopentadienyl, C5H5)", "note": "Its own record has doubts.", "ωB97M-V": -14.2, "PW6B95-D3(BJ)": -16.2, "PBE0-D3(BJ)": -16.8, "r²SCAN-D4": -9.7}, {"member": "HfI4 + cyclo[NHSiH2NHSiH2] → Hf(NHSiH2NHSiH2I)I3", "note": "Its own record has doubts.", "ωB97M-V": -16.3, "PW6B95-D3(BJ)": -21.4, "PBE0-D3(BJ)": -23.8, "r²SCAN-D4": -7.5}, {"member": "Mo(N(CH3)2)4 + cyclo[NHSiH2NHSiH2] → Mo(NHSiH2NHSiH2N(CH3)2)(N(CH3)2)3", "note": "Its own record has doubts.", "ωB97M-V": -5.1, "PW6B95-D3(BJ)": -6.8, "PBE0-D3(BJ)": -4.8, "r²SCAN-D4": -1.8}, {"member": "MoCl5 + cyclo[NHSiH2NHSiH2] → Mo(NHSiH2NHSiH2Cl)Cl4", "note": "Its own record has doubts.", "ωB97M-V": -54.5, "PW6B95-D3(BJ)": -58.4, "PBE0-D3(BJ)": -59.5, "r²SCAN-D4": -49.5}, {"member": "MoF6 + cyclo[NHSiH2NHSiH2] → Mo(NHSiH2NHSiH2F)F5", "note": "Its own record has doubts.", "ωB97M-V": -21.3, "PW6B95-D3(BJ)": -25.2, "PBE0-D3(BJ)": -15.2, "r²SCAN-D4": -17.9}, {"member": "MoO2(acac)2 + cyclo[NHSiH2NHSiH2] → MoO2(NHSiH2NHSiH2OC(CH3)(CHC(O)(CH3)))(acac) (acac is acetylacetonate, C5H7O2)", "note": "The highest saddle is also held by another of the model's groups (O–H 1.74 Å, order 0.14). Unless that is a neighbouring group of the site itself, a surface may not offer it, so the saddle may lie too low. Its own record has other doubts.", "ωB97M-V": 22.1, "PW6B95-D3(BJ)": 20.0, "PBE0-D3(BJ)": 13.1, "r²SCAN-D4": 20.9}, {"member": "MoO2Br2 + cyclo[NHSiH2NHSiH2] → MoO2(NHSiH2NHSiH2Br)Br", "note": "Its own record has doubts.", "ωB97M-V": -5.0, "PW6B95-D3(BJ)": -5.6, "PBE0-D3(BJ)": -12.7, "r²SCAN-D4": -2.0}, {"member": "MoOF4 + cyclo[NHSiH2NHSiH2] → MoO(NHSiH2NHSiH2F)F3", "note": "Its own record has doubts.", "ωB97M-V": -42.0, "PW6B95-D3(BJ)": -42.0, "PBE0-D3(BJ)": -37.4, "r²SCAN-D4": -36.4}, {"member": "NH3 + cyclo[NHSiH2NHSiH2] → NH2SiH2NHSiH2NH2", "note": "Its own record has doubts.", "ωB97M-V": 61.9, "PW6B95-D3(BJ)": 62.5, "PBE0-D3(BJ)": 48.2, "r²SCAN-D4": 46.7}, {"member": "Ru(C2H5)Cp(CO)2 + cyclo[NHSiH2NHSiH2] → Ru(NHSiH2NHSiH2CH2CH3)Cp(CO)2 (Cp is cyclopentadienyl, C5H5)", "note": "Its own record has doubts.", "ωB97M-V": 211.5, "PW6B95-D3(BJ)": 199.7, "PBE0-D3(BJ)": 193.0, "r²SCAN-D4": 188.0}, {"member": "Si(CH3)2(N(CH3)2)2 + cyclo[NHSiH2NHSiH2] → Si(CH3)2(N(CH3)2)(NHSiH2NHSiH2N(CH3)2)", "note": "Its own record has doubts.", "ωB97M-V": 40.2, "PW6B95-D3(BJ)": 39.8, "PBE0-D3(BJ)": 39.3, "r²SCAN-D4": 40.9}, {"member": "Si(CH3)3(N(CH3)2) + cyclo[NHSiH2NHSiH2] → Si(CH3)3(NHSiH2NHSiH2N(CH3)2)", "note": "Its own record has doubts.", "ωB97M-V": 41.6, "PW6B95-D3(BJ)": 40.0, "PBE0-D3(BJ)": 36.2, "r²SCAN-D4": 40.9}, {"member": "Si(CH3)3(NHSi(CH3)3) + cyclo[NHSiH2NHSiH2] → Si(CH3)3(NHSiH2NHSiH2NHSi(CH3)3)", "note": "Its own record has doubts.", "ωB97M-V": 72.3, "PW6B95-D3(BJ)": 66.2, "PBE0-D3(BJ)": 66.1, "r²SCAN-D4": 74.1}, {"member": "Si(CH3)3(OCH3) + cyclo[NHSiH2NHSiH2] → Si(CH3)3(NHSiH2NHSiH2OCH3)", "note": "Its own record has doubts.", "ωB97M-V": 44.4, "PW6B95-D3(BJ)": 41.6, "PBE0-D3(BJ)": 40.3, "r²SCAN-D4": 44.5}, {"member": "Si(OCH3)3(CH2CH2CH3) + cyclo[NHSiH2NHSiH2] → Si(OCH3)2(CH2CH2CH3)(NHSiH2NHSiH2OCH3)", "note": "Its own record has doubts.", "ωB97M-V": 18.2, "PW6B95-D3(BJ)": 15.2, "PBE0-D3(BJ)": 17.4, "r²SCAN-D4": 20.3}, {"member": "SiCl(CH3)3 + cyclo[NHSiH2NHSiH2] → Si(CH3)3(NHSiH2NHSiH2Cl)", "note": "Its own record has doubts.", "ωB97M-V": 85.8, "PW6B95-D3(BJ)": 81.9, "PBE0-D3(BJ)": 81.0, "r²SCAN-D4": 87.4}, {"member": "SiCl3(CH2CH2CH3) + cyclo[NHSiH2NHSiH2] → SiCl2(CH2CH2CH3)(NHSiH2NHSiH2Cl)", "note": "Its own record has doubts.", "ωB97M-V": 26.6, "PW6B95-D3(BJ)": 23.8, "PBE0-D3(BJ)": 21.4, "r²SCAN-D4": 31.9}, {"member": "WCl5 + cyclo[NHSiH2NHSiH2] → W(NHSiH2NHSiH2Cl)Cl4", "note": "Its own record has doubts.", "ωB97M-V": -65.7, "PW6B95-D3(BJ)": -67.5, "PBE0-D3(BJ)": -68.9, "r²SCAN-D4": -58.5}, {"member": "WF6 + cyclo[NHSiH2NHSiH2] → W(NHSiH2NHSiH2F)F5", "note": "Its own record has doubts.", "ωB97M-V": -5.1, "PW6B95-D3(BJ)": -8.6, "PBE0-D3(BJ)": -0.1, "r²SCAN-D4": -3.6}, {"member": "Zr(N(CH3)2)4 + cyclo[NHSiH2NHSiH2] → Zr(NHSiH2NHSiH2N(CH3)2)(N(CH3)2)3", "note": "Its own record has doubts.", "ωB97M-V": -76.3, "PW6B95-D3(BJ)": -79.5, "PBE0-D3(BJ)": -75.5, "r²SCAN-D4": -68.0}], "agreement": {"margin": 4.0, "all methods": {"on_each_member's_sign": {"agree": 40, "disagree": 0, "too_close_to_tell": 4}, "on_each_pair's_order": {"agree": 831, "disagree": 33, "too_close_to_tell": 82}}, "PW6B95-D3(BJ) against ωB97M-V": {"on_each_member's_sign": {"agree": 43, "disagree": 0, "too_close_to_tell": 1}, "on_each_pair's_order": {"agree": 881, "disagree": 9, "too_close_to_tell": 56}, "mean_difference": -4.23, "mean_absolute_difference_as_percent_of_the_mean_size": 10.0, "mean_absolute_difference_in_changes_between_members_as_percent_of_their_mean_size": 9.4}, "PBE0-D3(BJ) against ωB97M-V": {"on_each_member's_sign": {"agree": 43, "disagree": 0, "too_close_to_tell": 1}, "on_each_pair's_order": {"agree": 880, "disagree": 7, "too_close_to_tell": 59}, "mean_difference": -6.74, "mean_absolute_difference_as_percent_of_the_mean_size": 15.5, "mean_absolute_difference_in_changes_between_members_as_percent_of_their_mean_size": 12.4}, "r²SCAN-D4 against ωB97M-V": {"on_each_member's_sign": {"agree": 41, "disagree": 0, "too_close_to_tell": 3}, "on_each_pair's_order": {"agree": 863, "disagree": 14, "too_close_to_tell": 69}, "mean_difference": -3.16, "mean_absolute_difference_as_percent_of_the_mean_size": 15.6, "mean_absolute_difference_in_changes_between_members_as_percent_of_their_mean_size": 16.3}}}]}